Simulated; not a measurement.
{"property": "how strain changes a point defect's energies", "host": "bixbyite In2O3", "formula": "In2O3", "defect": "Zn on a site of In paired with a vacancy of In", "symbol": "Zn_In–v_In", "method": "Plane-wave PAW DFT, in a supercell of 160 sites with one k-point away from Γ, Gaussian smearing of 0.01 eV and no symmetry, at 0 K and without vibrations, dispersion or spin–orbit coupling. Each charge starts from its own lowest site, structure and spin, which a search of many sites, rebonded shapes and random moves had found in r²SCAN and HSE06, without strain and with an older build. HSE06 relaxed the atoms to 0.005 eV/Å without strain, and to 0.01 at each strain of the series. DD-r²SCAN and r²SCAN each moved the atoms again, without strain. Each method has its own lattice and elastic constants, and its cutoff's middle is 510 eV in HSE06, 570 eV in DD-r²SCAN and 570 eV in r²SCAN. DD-r²SCAN is a dielectric-dependent global hybrid on r²SCAN, whose 23.2% of exact exchange is the inverse of r²SCAN's optical permittivity. Each relaxed cell was searched for lower electronic states, with an open shell's net spin held. A strained one starts from the unstrained structure and magnetic order, so another form may come lower under strain. Dipoles come from the stress less the perfect supercell's, averaged over the defect's own symmetry. Charged formation energies have Kumagai and Oba's correction, with r²SCAN's static permittivity and its slope in the strain. Their dipoles take the band edge's own slope, in place of the program's estimated offset.", "known_error": "Against measurements, and as a share of their mean size, HSE06 missed the volumes of 12 dopants in Si, Ge, GaAs and diamond by 20% on average, the pressure shifts of 16 levels in Si, Ge, GaAs and InP by 19%, and the traceless dipoles of 6 defects in Si and diamond by 26%, with every clear sign right. Most of those levels' shifts are largely the band's own. No other host was checked, and so no oxide or nitride.", "definitions": "Strain and stress are positive in tension. The conventional cell's a lies along x and its b in the plane of x and y, and tensors are listed as xx, yy, zz, yz, xz and xy. The elastic dipole is minus the formation energy's slope in the strain, with the atoms' chemical potentials fixed. The relaxation volume is that energy's slope in the pressure, where 1 Å³ is 6.24 meV/GPa. It's the crystal's change of volume at a fixed number of sites. An atom's listed neighbours are only its nearest, and may leave out bonds that are over about a tenth longer. So these volumes and the series leave out the new site that a vacancy's atom may take elsewhere, which its formation volume and enthalpy would include. A charged defect's values depend on where its electrons go, and have the Fermi level tied to the valence band's top unless they name the conduction band. Where a strain splits either edge, dipoles and slopes take its mean, while the series takes the highest valence state and the lowest conduction one. Under biaxial strain the crystal is a film on the named plane with a free face, and under uniaxial stress a bar along the named direction with free sides, both by linear elasticity. Slopes are for the printed orientation under each equivalent plane or direction. The series takes at each sign the one that lowers the energy most, as if the defect could turn. The values hold only for the printed form and its copies under the host's symmetry. Any form on an unlike site or along an unlike bond wasn't strained, though it can lie close in energy and have slopes of the other sign.", "notes": ["By the search it can also take the charge -4, 0, +1 and +2, at which it wasn't strained.", "All the methods share a supercell and k-point that needn't have the host's symmetry. Where an unpaired electron has nearly equal orbitals to choose from, that can pick one or turn the dipole."], "host_crystal": {"space_group": "Ia-3", "a_b_c_Å": {"HSE06": [10.139, 10.139, 10.139], "DD-r²SCAN": [10.079, 10.079, 10.079], "r²SCAN": [10.157, 10.157, 10.157]}, "volume_per_atom_Å3": {"HSE06": 13.03, "DD-r²SCAN": 12.8, "r²SCAN": 13.1}, "bulk_modulus_GPa": {"HSE06": 171, "DD-r²SCAN": 186, "r²SCAN": 169}, "elastic_constants_in_HSE06_GPa": {"C11": 260, "C12": 127, "C44": 67}, "band_gap_eV": {"HSE06": 2.64, "DD-r²SCAN": 3.67, "r²SCAN": 1.67}, "gap_under_pressure_meV_per_GPa": {"HSE06": 37.1, "DD-r²SCAN": 35.6, "r²SCAN": 33.7}, "dipole_to_add_per_unit_charge_for_the_conduction_band_in_HSE06_eV": [6.3, 6.3, 6.3, 0.0, 0.0, 0.0]}, "states": [{"charge": -1, "net_spin_μB": 1, "structure_in_HSE06": {"point_group_within_0.04_Å": "1", "in_words": "One Zn has 5 O at 2.03 to 2.17 Å, and lies 0.21 Å from a site of In, which in the perfect crystal has 6 neighbours at a mean 2.18 Å. A site of In, which in the perfect crystal has 6 neighbours at a mean 2.19 Å, is empty, with 2 O at 1.79 to 1.92 Å and 4 O at 2.37 to 2.47 Å from its middle. The host's other largest moves are O by 0.95 Å and O by 0.77 Å. The largest moments, in μB, are 0.53 on O and 0.41 on O.", "nearest_atoms_Å": ["Zn 0.03 -1.50 -1.34", "O -0.48 -0.19 1.00", "O 0.40 -0.26 1.95", "O 0.96 -2.75 -2.65", "O -1.42 -0.40 -2.39", "O 1.31 -0.02 -2.15", "O -1.36 -2.65 -0.22", "O 1.39 -2.39 0.10", "O -1.59 2.71 0.02", "O 1.52 2.74 2.66", "O 1.44 2.43 -0.41", "O -1.51 2.42 3.10"]}, "Bader_charges_and_volumes_in_HSE06": "Zn +1.37 e and 10.1 Å³; the perfect host's In +1.97 e and 12.1 Å³; the perfect host's O -1.32 e and 13.6 Å³", "elastic_dipole_eV": {"HSE06": [-1.3, 1.0, -2.6, 0.6, -4.6, -0.2], "DD-r²SCAN": [-2.1, 0.3, -3.6, 0.7, -5.1, -0.1], "r²SCAN": [-3.0, -0.8, -4.5, 0.7, -4.7, -0.2]}, "relaxation_volume_Å3": {"HSE06": -0.9, "DD-r²SCAN": -1.5, "r²SCAN": -2.6}, "relaxation_volume_with_the_Fermi_level_at_the_conduction_band_Å3": {"HSE06": -6.8, "DD-r²SCAN": -7.2, "r²SCAN": -8.0}, "slopes_of_the_formation_energy": {"meV_per_%_of_biaxial_strain": {"(0 0 1)": {"HSE06": -23, "DD-r²SCAN": -19, "r²SCAN": -6}, "(0 1 0)": {"HSE06": 49, "DD-r²SCAN": 60, "r²SCAN": 67}, "(1 0 0)": {"HSE06": 3, "DD-r²SCAN": 11, "r²SCAN": 22}}, "meV_per_%_of_strain_under_uniaxial_stress": {"[1 1 0], [0 1 1]": {"HSE06": -6, "DD-r²SCAN": -5, "r²SCAN": -1}, "[1 -1 0]": {"HSE06": -10, "DD-r²SCAN": -8, "r²SCAN": -4}, "[1 0 -1]": {"HSE06": -44, "DD-r²SCAN": -46, "r²SCAN": -40}, "[1 0 1]": {"HSE06": 78, "DD-r²SCAN": 87, "r²SCAN": 85}, "[0 1 -1]": {"HSE06": 8, "DD-r²SCAN": 13, "r²SCAN": 17}}}}], "agreement_of_the_methods": "Each of the defect's volumes and slopes has 3 methods. Of the 9 that aren't close to zero, they agree on every sign, and their range is a median 50% of the largest size.", "series_in_HSE06": {"hydrostatic_pressure": {"volume_change_%": [-1.5, 0.0, 1.5], "pressure_GPa": [2.66, 0.0, -2.47], "band_gap_eV": [2.734, 2.637, 2.543], "charge_-1": {"change_in_formation_energy_meV": [-27, 0, 3], "mean_distance_from_Zn_to_its_5_nearest_O_Å": [2.098, 2.112, 2.127], "mean_distance_from_an_empty_site_of_In_to_its_neighbours_Å": [2.206, 2.234, 2.262]}}, "biaxial_strain_on_(0 0 1)_unless_another_is_named": {"strain_%": [-2.0, -1.0, 0.0, 1.0, 2.0], "stress_GPa": [-5.54, -2.7, 0.0, 2.56, 4.99], "volume_change_per_unit_strain": 1.02, "band_gap_eV": [2.72, 2.685, 2.637, 2.558, 2.467], "rise_of_the_valence_top_beyond_its_mean_slope_meV": [38, 15, 0, 13, 33], "charge_-1": {"plane": ["(0 1 0)", "(0 1 0)", null, "(0 0 1)", "(0 0 1)"], "change_in_formation_energy_meV": [-202, -82, 0, -54, -151], "mean_distance_from_Zn_to_its_5_nearest_O_Å": [2.094, 2.103, 2.112, 2.121, 2.13], "mean_distance_from_an_empty_site_of_In_to_its_neighbours_Å": [2.225, 2.23, 2.234, 2.262, 2.291]}}, "uniaxial_stress_along_[1 1 0]_unless_another_is_named": {"strain_%": [-1.0, 0.0, 1.0], "stress_GPa": [-1.81, 0.0, 1.74], "volume_change_per_unit_strain": 0.35, "band_gap_eV": [2.654, 2.637, 2.612], "rise_of_the_valence_top_beyond_its_mean_slope_meV": [5, 0, 3], "charge_-1": {"direction": ["[1 0 1]", null, "[1 0 -1]"], "change_in_formation_energy_meV": [-90, 0, -53], "mean_distance_from_Zn_to_its_5_nearest_O_Å": [2.107, 2.112, 2.114], "mean_distance_from_an_empty_site_of_In_to_its_neighbours_Å": [2.233, 2.234, 2.236]}}}, "run_times": ["HSE06 relaxation and search for lower states of the perfect supercell, in the DFT code (160 atoms): 33 s on one H200.", "HSE06 relaxation and search for lower states, in the DFT code (159 atoms): 44 s on one H100.", "HSE06 relaxations and searches for lower states under strain of the perfect supercell, in the DFT code (160 atoms): 53 s on one H100.", "HSE06 relaxations and searches for lower states under strain of the perfect supercell, in the DFT code, 4 runs (160 atoms): 63 to 116 s each on one H200.", "HSE06 relaxations and searches for lower states under strain, in the DFT code (159 atoms): 307 s on one H100.", "DD-r²SCAN relaxation and search for lower states of the perfect supercell, in the DFT code (160 atoms): 50 s on one H100.", "DD-r²SCAN relaxation and search for lower states, in the DFT code (159 atoms): 59 s on one H100.", "r²SCAN relaxation and search for lower states of the perfect supercell, in the DFT code (160 atoms): 91 s on 16 vCPUs (AMD EPYC).", "r²SCAN relaxation and search for lower states, in the DFT code (159 atoms): 340 s on 16 vCPUs (Intel Xeon 6975P-C)."]}